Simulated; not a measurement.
{"formula": "BeAs2", "space_group": "P2_1/c", "property": "lattice thermal conductivity", "of": {"temperature_K": 600}, "method": {"name": "the phonons' Boltzmann equation with three-phonon, four-phonon and isotope scattering, and wave-like tunnelling between branches, on forces from r²SCAN", "program": "The DFT code, phono3py 4.13 and FourPhonon 1.3, with our own scripts for the force constants", "known_error": "In our test of r²SCAN near 300 K on 44 crystals that are bonded in three dimensions, it lay typically 13% above single crystals' measured values and 50% above polycrystals', and one in ten was off by a factor of 2."}, "notes": ["The conductivity is a mean over directions, for the perfect lattice as it is at 0 K, whether or not that survives to this temperature.", "The force constants were fitted to the forces in 70 randomly displaced supercells, with Born charges found by perturbation theory with r²SCAN.", "The strongest bonds set the cubic forces' share, which says little of a loosely held atom.", "The carriers' medians are weighted by the heat that each mode carries, and that of the free path needn't be the product of the other two. These medians follow whichever modes still carry the heat, so more scattering can raise them.", "Branches are counted from the lowest at each wavevector.", "The phonons' mesh has 245 wavevectors, and a listed mode's share of the heat is that of all its equivalent wavevectors together. The modes nearest Γ also stand for the longer waves that the mesh misses, so their shares, and those of the lowest frequencies, depend on the mesh.", "Tunnelling between branches is in the conductivity, and is left out of the shares of the heat and of the medians.", "The grains' walls are taken to scatter every phonon. The values by axis within one grain include tunnelling.", "An element's sites are numbered in the order in which the structure lists them.", "Wavevectors q are in the reciprocal axes of the conventional cell."], "structure": {"cell": {"a": 8.656, "b": 7.284, "c": 7.528, "beta": 102.58}, "sites": [["Be", "4e", 0.0925, 0.2488, 0.3983], ["Be", "4e", 0.3852, 0.5955, 0.7214], ["As", "4e", 0.0465, 0.7472, 0.3865], ["As", "4e", 0.241, 0.5046, 0.4462], ["As", "4e", 0.2394, 0.5073, 0.9234], ["As", "4e", 0.3983, 0.5861, 0.224]], "relaxed_in": "r²SCAN", "starting_structure": "a guess, made by putting other elements into another crystal's structure, and relaxing or resizing it with learned potentials"}, "values": {"conductivity_W_per_m_K": 18, "conductivity_by_axis_W_per_m_K": {"a": 14, "b": 16, "c": 23}, "principal_conductivities_W_per_m_K": [13, 16, 23], "isotopically_pure_conductivity_W_per_m_K": 18, "conductivity_in_100_nm_grains_W_per_m_K": 7.3, "conductivity_by_axis_within_one_100_nm_grain_W_per_m_K": {"a": 4.9, "b": 6.5, "c": 11}, "frequency_below_which_heat_is_carried_in_100_nm_grains_cm-1": {"50%": 80, "90%": 168}, "percent_of_heat_by_the_lowest_three_branches_in_100_nm_grains": 51, "lattice_thermal_diffusivity_mm2_per_s": 8.6, "isochoric_heat_capacity_MJ_per_m3_K": 2.04, "heat_carriers": {"median_free_path_nm": 160, "median_speed_km_per_s": 2.9, "median_lifetime_ps": 50, "percent_of_heat_capacity_that_carries_half_the_heat": 0.86}, "frequency_below_which_heat_is_carried_cm-1": {"50%": 57, "90%": 124}, "percent_of_heat_by_frequency_cm-1": {"0 to 20": 4, "20 to 40": 23, "40 to 60": 26, "60 to 80": 21, "80 to 100": 9, "100 to 120": 5, "120 to 140": 4, "140 to 160": 2, "160 to 180": 2, "over 180": 4}, "percent_of_heat_by_branch": {"1": 29, "2": 22, "3": 23, "4": 3, "5": 1, "6": 1, "7 to 72": 20}, "modes_that_carry_the_most_heat": [{"branch": 3, "at": "q = (0, 0, 1/7)", "equivalent_wavevectors": 2, "frequency_cm-1": 37, "speed_km_per_s": 5.6, "lifetime_ps": 150, "percent_of_heat": 3.2}, {"branch": 1, "at": "q = (1/5, 1/7, 0)", "equivalent_wavevectors": 4, "frequency_cm-1": 31, "speed_km_per_s": 3.0, "lifetime_ps": 240, "percent_of_heat": 3.0}, {"branch": 3, "at": "q = (0, 1/7, 1/7)", "equivalent_wavevectors": 4, "frequency_cm-1": 48, "speed_km_per_s": 5.0, "lifetime_ps": 91, "percent_of_heat": 2.9}, {"branch": 3, "at": "q = (1/5, 0, 0)", "equivalent_wavevectors": 2, "frequency_cm-1": 41, "speed_km_per_s": 5.1, "lifetime_ps": 110, "percent_of_heat": 2.5}, {"branch": 1, "at": "q = (0, 1/7, 0)", "equivalent_wavevectors": 2, "frequency_cm-1": 20, "speed_km_per_s": 2.9, "lifetime_ps": 410, "percent_of_heat": 2.5}, {"branch": 3, "at": "q = (0, 1/7, 0)", "equivalent_wavevectors": 2, "frequency_cm-1": 36, "speed_km_per_s": 5.3, "lifetime_ps": 110, "percent_of_heat": 2.3}, {"branch": 1, "at": "q = (0, 0, 1/7)", "equivalent_wavevectors": 2, "frequency_cm-1": 19, "speed_km_per_s": 3.0, "lifetime_ps": 300, "percent_of_heat": 1.8}, {"branch": 2, "at": "q = (0, 1/7, 1/7)", "equivalent_wavevectors": 4, "frequency_cm-1": 34, "speed_km_per_s": 3.5, "lifetime_ps": 120, "percent_of_heat": 1.8}], "heat_capacity_weighted_anharmonic_linewidth_percent_of_frequency": 0.92, "cubic_forces_at_classical_thermal_displacements_percent_of_harmonic": 20, "four_phonon_percent_of_heat_carrying_phonons_scattering": 12, "tunnelling_percent_of_conductivity": 1}, "ground_state": {"method": "r²SCAN", "program": "dft", "energy_above_hull_meV_per_atom": 0, "magnetic_order": "none"}, "notes_on_the_results": {"notes": ["The direction of the lowest principal value lies 1° from the normal to b and c.", "The conductivity would be 16% higher without four-phonon scattering, and 1% lower in the relaxation-time approximation.", "Our own correction for the longest sound waves, which phono3py's mesh samples poorly, gives 15% of the conductivity.", "By the fitted force constants, the lowest optical mode at Γ is 75 cm⁻¹, with 99% of its kinetic energy on As (32% on As2 and 30% on As1); and the lowest mode of the waves that double the cell, at q = (1/2, 0, 0), is 55 cm⁻¹, moving the atoms mostly along b, with 96% of its kinetic energy on As (34% on As1 and 28% on As2). A mode can be low because its atoms are heavy, so these shares needn't show which atom is held most loosely.", "A separate calculation of its harmonic spectrum, by frozen waves, found no imaginary mode at its own wavevectors.", "The remaining notes are on the crystal's structure and ground state.", "At its size, the gap in r²SCAN is typically 20 to 40% too narrow, by our tests, and can be under half the real one."]}, "run_times": {"this_property": ["Drawing of randomly displaced supercells: 3 s on 4 vCPUs (AMD EPYC).", "r²SCAN single point, 74 runs: from 10 s (72 atoms, 4 k-points) to 78 s (96 atoms, 4 k-points) on 16 vCPUs, summing to 35 min.", "r²SCAN DFPT permittivity and Born charges with their ground state (24 atoms, 54 k-points, 128-point k-mesh for the density and further k-points of its own for the field's response): 5.5 min on 16 vCPUs (AMD EPYC).", "phono3py and FourPhonon, phonon Boltzmann transport with three-phonon scattering and randomly sampled four-phonon processes, after a fit of force constants to given forces (24 atoms, 245 three-phonon q-points): 5.3 min on 16 vCPUs (Intel Xeon).", "Together these used 12 vCPU-hours."]}}